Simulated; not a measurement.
{"formula": "YRh4In3", "space_group": "P4/mmm", "property": "plasma frequency and Fermi velocity", "method": {"name": "r²SCAN", "program": "The DFT code and BoltzTraP2 26.3.1", "known_error": "In our tests on 28 metals, its plasma frequencies missed the measured ones by 13% in the median and were mostly too high, most of all in the magnets Fe and FeSn, at 1.7 and 2.6 times the measured."}, "notes": ["BoltzTraP2 interpolated the bands from 360 irreducible k-points. The sums over the Fermi surface are at 300 K, without spin–orbit coupling. The plasma frequency is Drude's, unscreened. All electrons are taken to have one mean free path λ, which isn't calculated. Correlations that make electrons heavier are left out."], "caution": "The crystal's structure or ground state is in some doubt; see the notes after the results.", "values": {"plasma_frequency_eV": 3.33, "rms_fermi_velocity_1e5_m_per_s": 5.71, "resistivity_times_mean_free_path_1e-16_ohm_m2": 26.9, "lowest_plasma_frequency_eV": 3.3, "highest_plasma_frequency_eV": 3.39, "resistivity_times_mean_free_path_along_best_axis_1e-16_ohm_m2": 22.2, "resistivity_times_mean_free_path_along_worst_axis_1e-16_ohm_m2": 30.1}, "structure": {"cell": {"a": 4.516, "c": 6.74}, "sites": [["Y", "1a", 0, 0, 0], ["Rh", "4i", 0, 0.5, 0.2624], ["In", "1b", 0, 0, 0.5], ["In", "1c", 0.5, 0.5, 0], ["In", "1d", 0.5, 0.5, 0.5]], "relaxed_in": "r²SCAN", "starting_structure": "a guess, made by putting other elements into another crystal's structure, and relaxing or resizing it with learned potentials"}, "ground_state": {"method": "r²SCAN", "program": "dft", "energy_above_hull_meV_per_atom": 0, "magnetic_order": "none"}, "notes_on_the_results": {"notes": ["The plasma frequency is 3.30 eV in the ab plane and 3.39 along c, with a root mean square of 3.33. On their own k-mesh, these sums have 0.22 states per eV and atom at the Fermi level.", "The resistivity times λ is 30.1 × 10⁻¹⁶ Ω m² in the ab plane and 22.2 along c, with a harmonic mean of 26.9.", "The remaining notes are on the crystal's structure and ground state.", "Learned potentials relaxed some other structures of this formula and put them higher, and DFT didn't calculate them, so one may still be lower."]}, "run_times": {"this_property": ["r²SCAN single point with band energies, 2 runs (8 atoms, 288 k-points): 8 s (bands at 63 k-points) and 9 s (bands at 147 k-points) on 4 vCPUs (AMD EPYC).", "r²SCAN single point with band energies, 3 runs (8 atoms, 288 k-points): from 8 s (bands at 360 k-points) to 11 s (bands at 320 k-points) on 16 vCPUs (AMD EPYC), summing to 29 s.", "BoltzTraP2, band interpolation and Boltzmann transport, 3 runs (8 atoms, 8 bands): from 7 s (63 irreducible k-points) to 10 s (360 irreducible k-points) on 4 vCPUs (AMD EPYC), summing to 25 s.", "Together these used 11 vCPU-minutes."]}}